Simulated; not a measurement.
{"material": "amorphous Al₅₇Si₂₅Y₁₈ oxide", "family": "silicate, aluminate and oxynitride glasses", "design": {"Al": 57, "Mg": 0, "Sr": 0, "La": 0, "Y": 18, "Sc": 0, "Ta": 0, "Ti": 0, "nitrogen": 0}, "nominal_atomic_percent": {"Al": 21.71, "Si": 9.52, "Y": 6.86, "O": 61.91}, "method": "One small cell of this glass, which a learned potential quenched from the melt. r²SCAN in the DFT code relaxed the atoms without spin, in a cell whose volume the potential had set, and HSE06 was run on the result. A gap lies between a cell's highest filled and lowest empty levels at Γ, so tail and defect states count. The formation energy is from the elements' crystals and O₂ and N₂ molecules, with no correction. The quench is many orders of magnitude faster than any real melt's, and the glass has no hydrogen or pores, so a deposited film may be denser or lighter. This composition may crystallise or unmix when it is really melted.", "check_against_measurements": "None of these values has been checked against measurements.", "atoms_in_the_cell": {"Al": 17, "O": 49, "Si": 8, "Y": 5}, "shows_crystalline_order": false, "formation_energy_ev_per_atom": -3.173, "r2scan_gap_ev": 3.909, "hse06_gap_ev": 4.895, "relaxation": {"converged": true, "steps": 7, "energy_change_ev": -0.09, "largest_force_left_ev_per_angstrom": 0.034}, "structure_from_the_learned_potential": {"cubic_cell_side_angstrom": 9.996, "positions_angstrom": {"Al": [[5.222, 9.084, 7.571], [5.766, 4.675, 9.071], [8.787, 4.009, 8.703], [7.905, 6.049, 3.789], [0.706, 6.535, 6.507], [0.815, 5.887, 3.213], [1.079, 8.101, 0.521], [8.616, 8.957, 9.678], [2.858, 1.474, 8.525], [4.25, 3.184, 0.636], [7.515, 3.877, 5.907], [0.008, 1.514, 9.728], [6.763, 1.583, 9.047], [3.442, 0.426, 1.539], [2.791, 5.416, 8.707], [1.291, 3.925, 0.882], [3.38, 4.126, 3.457]], "O": [[6.778, 6.077, 2.431], [5.886, 0.654, 7.888], [8.981, 3.939, 6.934], [0.995, 2.208, 4.569], [9.648, 7.481, 9.646], [9.937, 0.076, 3.586], [9.186, 5.078, 3.002], [1.142, 1.934, 8.411], [1.619, 7.897, 7.019], [4.838, 1.711, 5.188], [2.547, 6.874, 9.687], [2.489, 0.645, 2.936], [8.661, 7.606, 3.618], [3.41, 2.686, 7.362], [4.575, 7.34, 1.507], [7.381, 2.686, 2.035], [1.063, 5.866, 4.918], [2.73, 9.0, 0.734], [5.087, 4.932, 0.772], [4.423, 5.563, 3.405], [3.507, 3.967, 5.241], [7.33, 0.443, 0.306], [9.027, 7.043, 6.613], [7.099, 5.469, 5.189], [8.468, 2.282, 9.044], [1.834, 4.496, 2.56], [1.544, 5.241, 7.493], [8.214, 9.348, 5.472], [0.112, 9.81, 0.242], [2.773, 4.084, 9.926], [7.407, 8.164, 0.9], [4.481, 5.48, 8.103], [5.194, 0.056, 1.834], [1.987, 9.875, 5.367], [9.953, 4.603, 9.926], [4.208, 2.948, 2.413], [4.842, 8.26, 9.085], [0.535, 2.378, 1.198], [3.452, 1.579, 0.201], [8.348, 9.273, 8.021], [7.448, 5.099, 9.12], [7.392, 9.818, 2.995], [5.623, 2.934, 9.445], [3.161, 9.942, 7.761], [6.479, 7.876, 6.84], [4.114, 8.275, 6.217], [5.841, 3.756, 6.645], [0.821, 7.08, 1.951], [7.739, 2.677, 4.694]], "Si": [[3.785, 7.841, 0.181], [5.218, 5.957, 2.047], [8.611, 9.165, 3.939], [8.077, 8.324, 6.77], [1.415, 0.688, 4.102], [4.481, 2.92, 6.149], [6.711, 9.522, 1.489], [2.655, 8.986, 6.54]], "Y": [[9.186, 2.763, 3.016], [8.566, 6.139, 0.884], [5.139, 6.205, 6.047], [1.226, 3.323, 6.495], [6.034, 1.836, 3.392]]}}, "structure_relaxed_by_dft": {"cubic_cell_side_angstrom": 9.996, "positions_angstrom": {"Al": [[5.225, 9.119, 7.581], [5.771, 4.691, 9.122], [8.788, 4.035, 8.707], [7.896, 6.054, 3.792], [0.721, 6.527, 6.497], [0.803, 5.875, 3.213], [1.072, 8.099, 0.513], [8.615, 8.965, 9.66], [2.865, 1.473, 8.524], [4.262, 3.168, 0.658], [7.497, 3.872, 5.912], [0.006, 1.52, 9.72], [6.772, 1.588, 9.049], [3.45, 0.414, 1.547], [2.793, 5.407, 8.719], [1.292, 3.917, 0.877], [3.353, 4.104, 3.456]], "O": [[6.762, 6.082, 2.441], [5.891, 0.686, 7.877], [8.969, 3.952, 6.94], [0.995, 2.201, 4.55], [9.648, 7.492, 9.616], [9.948, 0.042, 3.602], [9.167, 5.073, 2.994], [1.148, 1.938, 8.407], [1.695, 7.857, 6.984], [4.829, 1.707, 5.219], [2.549, 6.88, 9.673], [2.479, 0.623, 2.931], [8.677, 7.593, 3.609], [3.395, 2.692, 7.36], [4.559, 7.325, 1.502], [7.34, 2.658, 2.028], [1.054, 5.826, 4.918], [2.727, 8.99, 0.742], [5.077, 4.915, 0.81], [4.401, 5.545, 3.413], [3.463, 3.953, 5.241], [7.331, 0.428, 0.278], [9.06, 7.08, 6.577], [7.093, 5.484, 5.201], [8.466, 2.309, 9.048], [1.821, 4.497, 2.55], [1.547, 5.229, 7.5], [8.153, 9.348, 5.447], [0.099, 9.819, 0.241], [2.779, 4.067, 9.928], [7.42, 8.158, 0.886], [4.493, 5.499, 8.143], [5.207, 0.039, 1.833], [1.994, 9.88, 5.379], [9.959, 4.622, 9.928], [4.203, 2.919, 2.432], [4.854, 8.294, 9.105], [0.52, 2.386, 1.189], [3.468, 1.563, 0.203], [8.38, 9.301, 8.002], [7.448, 5.119, 9.131], [7.424, 9.828, 2.96], [5.625, 2.946, 9.449], [3.17, 9.937, 7.768], [6.5, 7.87, 6.897], [4.165, 8.321, 6.209], [5.812, 3.793, 6.619], [0.78, 7.043, 1.919], [7.711, 2.689, 4.689]], "Si": [[3.784, 7.844, 0.171], [5.203, 5.955, 2.066], [8.611, 9.156, 3.927], [8.088, 8.345, 6.762], [1.412, 0.685, 4.108], [4.463, 2.926, 6.142], [6.722, 9.516, 1.469], [2.689, 8.99, 6.536]], "Y": [[9.131, 2.768, 2.99], [8.608, 6.168, 0.903], [5.169, 6.219, 6.094], [1.249, 3.304, 6.476], [6.043, 1.797, 3.43]]}}, "run_times": ["a learned potential's quench at 7 K/ps in LAMMPS, 4 melts to a run, 4 runs (399 atoms): 4,275 to 4,366 s each on 4 vCPUs (AMD EPYC).", "a learned potential's quench of 6 small cells in LAMMPS (79 atoms): 254 s on 4 vCPUs (AMD EPYC).", "r²SCAN relaxation, 6 runs (79 to 81 atoms): 23 to 87 s each on 16 vCPUs (Intel Xeon).", "r²SCAN single point, 6 runs (79 to 81 atoms): 6 to 14 s each on 16 vCPUs (AMD EPYC, Intel Xeon).", "HSE06 single point, 6 runs (79 to 81 atoms): 16 to 29 s each on 16 vCPUs (AMD EPYC, Intel Xeon)."]}